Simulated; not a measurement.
{"formula": "RaIn2O4", "space_group": "P2_1/m", "property": "Bader charges", "method": {"name": "r²SCAN, with Bader's analysis of the density", "program": "our DFT code", "known_error": "In our tests on over 100 crystals, our DFT code's and VASP's mean charges of an element differed by 0.01 e in the median, and by about 0.3 e at most, in perchlorates, where our DFT code's match a calculation with all the electrons."}, "notes": ["Sites are numbered by element in the order of the structure's list, and are given only where an element's atoms differ by 0.05 e or more.", "A Bader charge is not an oxidation state: in a salt it's usually smaller, and in an alloy it also counts how the atoms share the space.", "Our own script averages the atoms' charges, and gives any maximum of the density on a bond between two like atoms of a non-metal or metalloid to those atoms.", "The values leave out spin–orbit coupling.", "The remaining notes are on the crystal's structure and ground state.", "Nearly all the compounds of Ra from which the hull is built are copies of like elements' compounds, so a missing competing phase is likelier than usual.", "The gap of an oxide of Zn, Cd, In or tetravalent Sn in r²SCAN is often half the real one."], "structure": {"cell": {"a": 6.413, "b": 4.39, "c": 8.253, "beta": 101.1}, "sites": [["Ra", "2e", 0.2303, 0.25, 0.4245], ["In", "2e", 0.3464, 0.25, 0.8716], ["In", "2e", 0.8447, 0.25, 0.8926], ["O", "2e", 0.0412, 0.25, 0.7028], ["O", "2e", 0.1454, 0.25, 0.068], ["O", "2e", 0.5608, 0.25, 0.6979], ["O", "2e", 0.637, 0.25, 0.0683]], "relaxed_in": "r²SCAN", "starting_structure": "a guess, made by putting other elements into another crystal's structure, with its cell estimated from like compounds, by learned potentials and a fit to DFT's volumes"}, "values": {"mean_charges_e": {"Ra": 1.61, "In": 1.9, "O": -1.35}, "charges_of_unlike_sites_e": {"O1": -1.38, "O2": -1.34, "O3": -1.38, "O4": -1.31}, "mean_basin_volumes_Å3": {"Ra": 29.2, "In": 11.9, "O": 15.2}}, "ground_state": {"method": "r²SCAN", "program": "our DFT code", "energy_above_hull_meV_per_atom": 0, "magnetic_order": "none"}, "run_times": {"this_property": ["Our DFT code, r²SCAN single point with Bader charges (14 atoms, 180 k-points): 31 s on 4 vCPUs (AMD EPYC)."]}}